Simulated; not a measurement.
{"formula": "Ca4Ag5Sn3", "space_group": "Cm", "property": "orbital make-up of the electronic states", "method": {"name": "r²SCAN, with Löwdin's projections of the states", "program": "our DFT code", "known_error": "In our tests on 61 crystals, our DFT code and VASP agreed within 0.05 eV on a centre and 1 point on a share nine times in ten, but another choice of orbitals often changes a share by 10 to 60% of itself, and typically moves a centre by 0.1 eV, or by 0.3 for an early metal's d and 0.7 for a metal's p."}, "notes": ["Our DFT code projects the states on free atoms' orbitals, made orthogonal by Löwdin's method, and our own script averages over energy, so counts and shares are approximate.", "A shell's centre is the mean energy of the middle 80% of its filled states, over all its element's atoms, and its marks are the means around their 10% and 90% points. Its count includes its share of the bonds, so a formally empty shell has one too.", "Energies are from the Fermi level, and states are counted down to −12 eV, or −17 for Sn 5s and Sn 5p. A shell may have gaps between its marks, so its centre is a mean and needn't be a level. Weight in a distant band can pull a mark far out, and the centre too.", "Densities of states are of both spins, and are converged to about 5%, except beside narrow peaks and in dips. Those at the Fermi level are averaged over about 0.1 eV, so beside a steep edge they take in its tail.", "The rest of the states lies in shells that aren't named, such as most elements' outer s, or in no orbital, as between the atoms. Most metals' empty p shells aren't projected on, so their neighbours' counts and shares take in part of that weight.", "The empty d shell of Ca is projected on for the shares, and not for the counts.", "The d shell of Ca is wide enough to take in part of the neighbours' states, so its weight at the Fermi level can be too high.", "These states are calculated without spin–orbit coupling, which would split Sn 5p."], "structure": {"cell": {"a": 11.184, "b": 4.783, "c": 10.976, "beta": 95.72}, "sites": [["Ca", "2a", 0, 0, 0], ["Ca", "2a", 0.209, 0, 0.2796], ["Ca", "2a", 0.5028, 0, 0.4843], ["Ca", "2a", 0.7082, 0, 0.7845], ["Ag", "2a", 0.2068, 0, 0.576], ["Ag", "2a", 0.4164, 0, 0.7884], ["Ag", "2a", 0.4976, 0, 0.1889], ["Ag", "2a", 0.7127, 0, 0.0814], ["Ag", "2a", 0.9183, 0, 0.2789], ["Sn", "2a", 0.2941, 0, 0.9964], ["Sn", "2a", 0.7982, 0, 0.4926], ["Sn", "2a", 0.9976, 0, 0.6961]], "relaxed_in": "r²SCAN", "starting_structure": "a guess, made by putting other elements into a known structure and scaling its cell"}, "values": {"filled_shells": {"Ag 4d": {"electrons_per_atom": 9.9, "centre_eV": -5.11, "lower_mark_eV": -5.7, "upper_mark_eV": -4.1}, "Sn 5s": {"electrons_per_atom": 1.6, "centre_eV": -7.54, "lower_mark_eV": -9.1, "upper_mark_eV": -2.9}, "Sn 5p": {"electrons_per_atom": 3.7, "centre_eV": -2.37, "lower_mark_eV": -5.3, "upper_mark_eV": -0.6}}, "states_at_the_fermi_level_per_eV_per_atom": 0.31, "mean_states_per_eV_per_atom_in_ranges_from_the_fermi_level": {"−1.5 to 0 eV": 0.38, "−0.3 to 0 eV": 0.24, "0 to 0.3 eV": 0.34, "0 to 1.5 eV": 0.44}, "shares_at_the_fermi_level_percent": {"Ca 3d": 35, "Sn 5p": 26, "Ag 4d": 4, "Sn 5s": 2, "the rest": 34}, "states_at_the_fermi_level_per_eV_per_atom_of_its_element": {"Ca 3d": 0.32, "Ag 4d": 0.029, "Sn 5s": 0.019, "Sn 5p": 0.32}}, "ground_state": {"method": "r²SCAN", "program": "our DFT code", "energy_above_hull_meV_per_atom": 14, "magnetic_order": "none"}, "notes_on_the_results": {"notes": ["Within 1.5 eV of the Fermi level the density of states, per eV and atom and averaged over about 0.1 eV, is highest (0.61) at +1.05 eV. Within 1.5 eV of the Fermi level it is lowest (0.22) at −0.15 eV."]}, "run_times": {"this_property": ["Our DFT code, r²SCAN single point with density of states, 2 runs (12 atoms, 256 k-points, 1,350-point k-mesh for the density of states): 99 s to 2.4 min each on 16 vCPUs (AMD EPYC).", "Of these, the runs added for the analysis of the shells (methods run: r²SCAN) used 38 vCPU-minutes.", "Of these, the runs added for the analysis of the Fermi level (methods run: r²SCAN) used 26 vCPU-minutes.", "A calculation may also rest on runs that weren't added for it."]}}